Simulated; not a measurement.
{"series": "Ideal strengths of fcc Co", "what_changes": "the load", "about": "These values are gathered from the members' own records, and the series may have further members that aren't given here. A pair of members is compared in the methods that have both. The methods disagree on it if two put it in opposite orders, each by more than any stated margin, and it's otherwise too close to tell if one is within that margin. Signs are counted likewise. A percentage is null where the mean size is within the margin. Agreement between methods doesn't show that they're right.", "quantities": [{"quantity": "the peak stress, in GPa", "methods_and_checks": [{"for": ["tension along [1 0 0]", "tension along [1 1 0]", "tension along [1 1 1]"], "about": "The ideal strength is the first peak of the true stress against the engineering strain, along a path that keeps the cell's periodicity and the symmetry that the load leaves. It is an upper bound for a crystal with no defects, and real ones usually fail far below it. Each functional followed its own path in VASP 6.6.1 (a patched build). On the cases calculated so far, the main method missed its check against published measurements, most of them taken from abstracts or at second hand: the limit in tension should be at least the strength of the best whiskers, nanowires and sheets, and was 2.4 times that at the median of 31 axes. But it was over 10% below in 5, mostly fcc metals along [1 1 0], whose measurements are themselves doubtful. Over all, the order was right in 84% of the pairs whose measurements differ by over 30%."}, {"for": ["shear on (1 1 1) along [-1 -1 2]", "shear on (1 1 1) along [1 -1 0]", "shear on (1 1 1) along [1 1 -2]"], "about": "The ideal strength is the first peak of the true stress against the engineering strain, along a path that keeps the cell's periodicity and the symmetry that the load leaves. It is an upper bound for a crystal with no defects, and real ones usually fail far below it. Each functional followed its own path in VASP 6.6.1 (a patched build). On the cases calculated so far, the main method missed its check against published measurements, most of them taken from abstracts or at second hand: a crystal's lowest limit in shear differed from the stress at an indenter's first pop-in by 38% (1.9 GPa) at the median of 22 crystals, and was the higher in 12, and the order was right in 83% of the pairs whose measurements differ by over 30%."}], "members": [{"member": "tension along [1 0 0]", "note": "In PBEsol the path becomes unstable at about 13.1% strain and 25.5 GPa, which is 62% of its highest stress, by a soft phonon at q = (0.5, 0.5, -0.5). Beyond that the crystal would leave this path. It may fail there, or turn into a less symmetric form that carries more, which wasn't followed.", "PBEsol": 41.0, "r2SCAN": 38.4, "RPBE": 32.6}, {"member": "tension along [1 1 0]", "note": "In PBEsol the path becomes unstable at about 5.5% strain and 11.9 GPa, which is 86% of its highest stress, by a soft phonon at q = (0.5, 0.5, -0.5). Beyond that the crystal would leave this path. It may fail there, or turn into a less symmetric form that carries more, which wasn't followed.", "PBEsol": 13.9, "r2SCAN": 10.9, "RPBE": 9.34}, {"member": "tension along [1 1 1]", "note": "In PBEsol the path becomes unstable at about 10.3% strain and 29.8 GPa, which is 72% of its highest stress, by a soft phonon at q = (0.5, 0.5, -0.5). Beyond that the crystal would leave this path. It may fail there, or turn into a less symmetric form that carries more, which wasn't followed. The functionals peak at very different strains, so they may not fail in the same way.", "PBEsol": 41.2, "r2SCAN": 36.3, "RPBE": 32.6}, {"member": "shear on (1 1 1) along [-1 -1 2]", "note": "In PBEsol the path becomes unstable at about 15.1% strain and 15.1 GPa, which is 77% of its highest stress, by a soft phonon at q = (0.5, 0.5, 0.5). Beyond that the crystal would leave this path. It may fail there, or turn into a less symmetric form that carries more, which wasn't followed. The functionals peak at very different strains, so they may not fail in the same way.", "PBEsol": 19.6, "r2SCAN": 15.2, "RPBE": 15.2}, {"member": "shear on (1 1 1) along [1 -1 0]", "PBEsol": 7.36, "r2SCAN": 5.67, "RPBE": 4.8}, {"member": "shear on (1 1 1) along [1 1 -2]", "note": "In PBEsol the path becomes unstable at about 9.0% strain and 5.2 GPa, which is 84% of its highest stress, by a soft phonon at q = (0.5, 0.5, 0.5). Beyond that the crystal would leave this path. It may fail there, or turn into a less symmetric form that carries more, which wasn't followed.", "PBEsol": 6.17, "r2SCAN": 4.69, "RPBE": 4.03}], "agreement": {"margin": 0.2, "all methods": {"on_each_member's_sign": {"agree": 6, "disagree": 0}, "on_each_pair's_order": {"agree": 14, "disagree": 0, "too_close_to_tell": 1}}, "r2SCAN against PBEsol": {"on_each_member's_sign": {"agree": 6, "disagree": 0}, "on_each_pair's_order": {"agree": 14, "disagree": 0, "too_close_to_tell": 1}, "mean_difference": -3.01, "mean_absolute_difference_as_percent_of_the_mean_size": 14.0, "mean_absolute_difference_in_changes_between_members_as_percent_of_their_mean_size": 9.1}, "RPBE against PBEsol": {"on_each_member's_sign": {"agree": 6, "disagree": 0}, "on_each_pair's_order": {"agree": 14, "disagree": 0, "too_close_to_tell": 1}, "mean_difference": -5.11, "mean_absolute_difference_as_percent_of_the_mean_size": 23.7, "mean_absolute_difference_in_changes_between_members_as_percent_of_their_mean_size": 17.7}}}, {"quantity": "the strain at the peak, in per cent", "methods_and_checks": [{"for": ["tension along [1 0 0]", "tension along [1 1 0]", "tension along [1 1 1]"], "about": "The ideal strength is the first peak of the true stress against the engineering strain, along a path that keeps the cell's periodicity and the symmetry that the load leaves. It is an upper bound for a crystal with no defects, and real ones usually fail far below it. Each functional followed its own path in VASP 6.6.1 (a patched build). On the cases calculated so far, the main method missed its check against published measurements, most of them taken from abstracts or at second hand: the limit in tension should be at least the strength of the best whiskers, nanowires and sheets, and was 2.4 times that at the median of 31 axes. But it was over 10% below in 5, mostly fcc metals along [1 1 0], whose measurements are themselves doubtful. Over all, the order was right in 84% of the pairs whose measurements differ by over 30%."}, {"for": ["shear on (1 1 1) along [-1 -1 2]", "shear on (1 1 1) along [1 -1 0]", "shear on (1 1 1) along [1 1 -2]"], "about": "The ideal strength is the first peak of the true stress against the engineering strain, along a path that keeps the cell's periodicity and the symmetry that the load leaves. It is an upper bound for a crystal with no defects, and real ones usually fail far below it. Each functional followed its own path in VASP 6.6.1 (a patched build). On the cases calculated so far, the main method missed its check against published measurements, most of them taken from abstracts or at second hand: a crystal's lowest limit in shear differed from the stress at an indenter's first pop-in by 38% (1.9 GPa) at the median of 22 crystals, and was the higher in 12, and the order was right in 83% of the pairs whose measurements differ by over 30%."}], "members": [{"member": "tension along [1 0 0]", "note": "In PBEsol the path becomes unstable at about 13.1% strain and 25.5 GPa, which is 62% of its highest stress, by a soft phonon at q = (0.5, 0.5, -0.5). Beyond that the crystal would leave this path. It may fail there, or turn into a less symmetric form that carries more, which wasn't followed.", "PBEsol": 37.5, "r2SCAN": 42.5, "RPBE": 40.0}, {"member": "tension along [1 1 0]", "note": "In PBEsol the path becomes unstable at about 5.5% strain and 11.9 GPa, which is 86% of its highest stress, by a soft phonon at q = (0.5, 0.5, -0.5). Beyond that the crystal would leave this path. It may fail there, or turn into a less symmetric form that carries more, which wasn't followed.", "PBEsol": 8.6, "r2SCAN": 6.9, "RPBE": 6.8}, {"member": "tension along [1 1 1]", "note": "In PBEsol the path becomes unstable at about 10.3% strain and 29.8 GPa, which is 72% of its highest stress, by a soft phonon at q = (0.5, 0.5, -0.5). Beyond that the crystal would leave this path. It may fail there, or turn into a less symmetric form that carries more, which wasn't followed. The functionals peak at very different strains, so they may not fail in the same way.", "PBEsol": 25.0, "r2SCAN": 15.0, "RPBE": 25.0}, {"member": "shear on (1 1 1) along [-1 -1 2]", "note": "In PBEsol the path becomes unstable at about 15.1% strain and 15.1 GPa, which is 77% of its highest stress, by a soft phonon at q = (0.5, 0.5, 0.5). Beyond that the crystal would leave this path. It may fail there, or turn into a less symmetric form that carries more, which wasn't followed. The functionals peak at very different strains, so they may not fail in the same way.", "PBEsol": 24.5, "r2SCAN": 18.6, "RPBE": 31.5}, {"member": "shear on (1 1 1) along [1 -1 0]", "PBEsol": 14.0, "r2SCAN": 10.5, "RPBE": 12.2}, {"member": "shear on (1 1 1) along [1 1 -2]", "note": "In PBEsol the path becomes unstable at about 9.0% strain and 5.2 GPa, which is 84% of its highest stress, by a soft phonon at q = (0.5, 0.5, 0.5). Beyond that the crystal would leave this path. It may fail there, or turn into a less symmetric form that carries more, which wasn't followed.", "PBEsol": 15.7, "r2SCAN": 10.5, "RPBE": 14.0}], "agreement": {"margin": 2.0, "all methods": {"on_each_member's_sign": {"agree": 6, "disagree": 0}, "on_each_pair's_order": {"agree": 13, "disagree": 0, "too_close_to_tell": 2}}, "r2SCAN against PBEsol": {"on_each_member's_sign": {"agree": 6, "disagree": 0}, "on_each_pair's_order": {"agree": 13, "disagree": 0, "too_close_to_tell": 2}, "mean_difference": -3.55, "mean_absolute_difference_as_percent_of_the_mean_size": 25.0, "mean_absolute_difference_in_changes_between_members_as_percent_of_their_mean_size": 47.9}, "RPBE against PBEsol": {"on_each_member's_sign": {"agree": 6, "disagree": 0}, "on_each_pair's_order": {"agree": 13, "disagree": 0, "too_close_to_tell": 2}, "mean_difference": 0.7, "mean_absolute_difference_as_percent_of_the_mean_size": 11.8, "mean_absolute_difference_in_changes_between_members_as_percent_of_their_mean_size": 31.5}}}]}